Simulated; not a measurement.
{"material": "Fm-3m NaCl(110) on I-42d CuInS₂(110)", "family": "junctions of semiconductors and insulators", "design": {"substrate": "CuInS2", "film": "NaCl", "fit": 1}, "method": "One abrupt interface between two stoichiometric slabs in vacuum, at 0 K, with the film strained to the substrate. Indices are on the axes of each space group's standard setting. Each crystal was relaxed beforehand in r²SCAN+rVV10 in VASP. The learned potential PET-MAD ranked its faces and endings, and with D3 chose the arrangement, and but for magnetic metals and some other magnets set the film's thinning and inner displacements and each slab's far face, which DFT holds as they are. r²SCAN+rVV10 in our DFT code (PAW, 480 eV, dipole correction) relaxed up to 6 Å on each side of the interface, and the same atoms of each slab alone, for up to three pairs of endings. The values are those of the pair with the highest work of separation less the cost of its two cuts, which is the potential's less what the bare slabs gain in DFT. Band edges are those of the unstrained bulk crystals in HSE06, plus any spin–orbit shift from r²SCAN in VASP, lined up by the atoms' potentials in each slab's middle, and followed to the interface along any field there.", "check_against_measurements": {"summary": "The valence offsets were compared with published measurements on 103 pairs, whatever face was measured, and the conduction offsets on 40, many of them derived from measured gaps. They were 0.91 and 0.93 eV off (root mean square). Half of the valence offsets were within 0.38 eV, but 19 missed by over 1 eV, and the worst by 3.9 eV. Sorted afterwards, those with a face that is said to be made neutral by a partly filled plane, or with a warning of a field, did no better than predicting no change, and those with a gap of over 6 eV were about 1.2 eV off. The work and the dipole are unchecked. About a fifth of the library was added after this comparison: most of its magnets, ordered alloys and semimetals, every crystal of over 24 atoms, and those with Pr, Nd or a noble gas.", "properties": {"valence offset": {"bar": "missed, with a mean error in a change of 0.92 eV, against a bar of 0.35 and 1.76 for predicting no change", "least_change_taken_as_resolved": "0.95 eV"}, "conduction offset": {"bar": "missed, with a mean error in a change of 0.70 eV, against a bar of 0.35 and 1.42 for predicting no change", "least_change_taken_as_resolved": "0.95 eV"}}}, "known_limit": "Our DFT code often warns that a k-mesh, which is shifted off Γ, lacks the crystal's symmetry. For 107 bulk crystals with that warning, the HSE06 gaps were within 0.1 eV of VASP's. Its effect on the slabs is untested.", "warnings": ["Nothing tests how far the two crystals would react in time, or whether this interface could be grown. Other faces, endings or oxygen contents can give very different values."], "substrate": {"formula": "CuInS2", "space_group": "I-42d", "lattice_lengths_A": [5.497, 5.497, 11.102], "face": "(110)", "cells_in_the_ending": 1, "outer_planes_before_relaxing": "CuInS₂, CuInS₂ at 2.1 Å", "on_the_relaxed_bare_face": "each element's outermost atom lies at a depth of 0.0 Å for S, 0.7 Å for In and 0.8 Å for Cu", "hse06_gap_eV": 1.19, "r2scan_rvv10_gap_without_spin_orbit_coupling_eV": 0.36, "spin_orbit_coupling_included": true, "bare_ionisation_energy_eV": 5.83, "bare_electron_affinity_eV": 4.65}, "film": {"formula": "NaCl", "space_group": "Fm-3m", "lattice_lengths_A": [5.551, 5.551, 5.551], "face": "(110)", "cells_in_the_ending": 1, "outer_planes_before_relaxing": "NaCl, NaCl at 2.0 Å", "on_the_relaxed_bare_face": "each element's outermost atom lies at a depth of 0.0 Å for Cl and 0.2 Å for Na", "note": "The lattice lengths are the unstrained crystal's, and the bare levels the strained film's.", "hse06_gap_eV": 6.69, "r2scan_rvv10_gap_without_spin_orbit_coupling_eV": 6.02, "spin_orbit_coupling_included": false, "bare_ionisation_energy_eV": 7.73, "bare_electron_affinity_eV": 1.05}, "fit": "2 cells of NaCl(110) on 1 of CuInS₂(110), with [1-12] along [1-11], in 43.2 Å² and 88 atoms; the film is strained by +0.0% and −1.0% in the plane and +0.7% along its normal", "values": {"valence_offset_eV": -3.08, "conduction_offset_eV": 2.42, "work_of_separation_J_per_m2": 0.69, "shortest_distance_across_A": 2.57, "interface_dipole_eV": -1.18, "alignment": "straddling (type I), with the lower conduction edge in CuInS₂ and the higher valence edge in CuInS₂"}, "standard_errors": {}, "definitions": {"valence_offset_eV": "The film's valence edge less the substrate's.", "conduction_offset_eV": "The film's conduction edge less the substrate's.", "work_of_separation_J_per_m2": "The energy to part the interface into two relaxed slabs, with the film still strained.", "shortest_distance_across_A": "The shortest distance between an atom of the substrate and one of the film.", "interface_dipole_eV": "How far joining raises the film's levels against the substrate's, from where a common vacuum level puts them."}, "search": ["the learned potential PET-MAD, with D3's dispersion, relaxed 32 placings, and has a work of separation of 0.75 J/m² for this one", "CuInS₂ ends, before relaxing and in one cell of its face, in CuInS₂, CuInS₂ at 2.1 Å", "NaCl ends, before relaxing and in one cell of its face, in NaCl, NaCl at 2.0 Å"], "other_endings": [], "bonding": "shortest distance across 2.57 Å (Cl–In, the film's atom first); contacts within 1.17 times their covalent radii and 0.7 Å of both atoms' shortest: Cl–In 2.3 per nm² at 2.57 Å, Cl–Cu 2.3 per nm² at 2.73 Å, Na–S 9.3 per nm² at 2.86–3.03 Å, Na–Cu 2.3 per nm² at 3.01 Å, Na–In 2.3 per nm² at 3.19 Å", "structure": {"cell_A": [[6.777, 0.0, 0.0], [-2.318, 6.368, 0.0], [0.0, 0.0, 56.0]], "symbols": "S Cu In S S Cu In S S Cu In S S Cu In S S Cu In S S Cu In S S Cu In S S Cu In S S Cu In S S Cu In S S Cu In S S Cu In S Na Cl Na Cl Na Cl Na Cl Na Cl Na Cl Na Cl Na Cl Na Cl Na Cl Na Cl Na Cl Na Cl Na Cl Na Cl Na Cl Na Cl Na Cl Na Cl Na Cl", "substrate_atoms": 48, "positions_from_the_learned_potential_A": [[5.7, 0.84, 7.38], [-0.85, 2.98, 8.05], [1.35, 6.0, 7.98], [1.05, 3.77, 7.25], [4.34, 3.92, 9.32], [2.06, 3.31, 9.23], [0.07, 0.03, 9.4], [2.33, 0.98, 9.54], [1.14, 4.06, 11.23], [1.09, 6.37, 11.34], [5.59, 3.18, 11.34], [5.59, 0.7, 11.46], [2.19, 0.7, 13.17], [0.0, 0.0, 13.29], [2.23, 3.18, 13.29], [4.55, 4.07, 13.4], [5.7, 0.89, 15.12], [-1.16, 3.18, 15.23], [3.39, -0.0, 15.23], [1.03, 3.89, 15.34], [4.42, 3.89, 17.06], [2.23, 3.18, 17.17], [0.0, 0.0, 17.17], [2.32, 0.89, 17.29], [1.16, 4.07, 19.0], [3.39, -0.0, 19.12], [-1.16, 3.18, 19.12], [5.58, 0.7, 19.23], [2.19, 0.7, 20.95], [0.0, 0.0, 21.06], [2.23, 3.18, 21.06], [4.55, 4.07, 21.17], [5.7, 0.89, 22.89], [-1.16, 3.18, 23.0], [3.39, -0.0, 23.0], [1.03, 3.89, 23.12], [4.4, 3.89, 24.81], [2.22, 3.17, 24.95], [0.0, 0.0, 24.96], [2.32, 0.88, 25.06], [1.1, 4.13, 26.72], [3.34, 0.07, 26.97], [5.59, 3.17, 26.87], [5.56, 0.7, 26.99], [2.32, 0.67, 28.88], [-2.11, 6.31, 28.56], [2.23, 3.06, 28.59], [4.5, 4.03, 28.89], [0.41, 2.09, 48.55], [4.92, 3.68, 48.75], [-0.74, 5.28, 46.81], [6.07, 0.5, 46.72], [0.41, 2.09, 44.74], [4.91, 3.68, 44.79], [3.79, 2.09, 42.79], [1.52, 3.68, 42.79], [0.41, 2.09, 40.82], [4.91, 3.68, 40.82], [-0.75, 5.27, 38.84], [6.07, 0.5, 38.84], [0.41, 2.09, 36.86], [4.91, 3.68, 36.86], [-0.75, 5.26, 34.92], [1.52, 3.68, 34.83], [0.39, 2.06, 32.9], [4.9, 3.66, 32.91], [-0.8, 5.34, 31.06], [1.42, 3.76, 30.88], [2.64, 5.27, 48.55], [2.69, 0.5, 48.75], [3.8, 2.09, 46.81], [1.53, 3.68, 46.72], [2.64, 5.27, 44.74], [2.68, 0.5, 44.79], [-0.75, 5.27, 42.79], [6.07, 0.5, 42.79], [2.64, 5.27, 40.82], [2.68, 0.5, 40.82], [3.79, 2.09, 38.84], [1.52, 3.68, 38.84], [2.64, 5.27, 36.86], [2.68, 0.5, 36.86], [3.8, 2.09, 34.93], [6.07, 0.49, 34.88], [2.68, 5.3, 32.91], [2.69, 0.5, 32.96], [3.92, 1.93, 31.03], [6.08, 0.5, 30.93]], "relaxed_positions_A": [[5.7, 0.84, 7.38], [-0.85, 2.98, 8.05], [1.35, 6.0, 7.98], [1.05, 3.77, 7.25], [4.34, 3.92, 9.32], [2.06, 3.31, 9.23], [0.07, 0.03, 9.4], [2.33, 0.98, 9.54], [1.14, 4.06, 11.23], [1.09, 6.37, 11.34], [5.59, 3.18, 11.34], [5.59, 0.7, 11.46], [2.19, 0.7, 13.17], [0.0, 0.0, 13.29], [2.23, 3.18, 13.29], [4.55, 4.07, 13.4], [5.7, 0.89, 15.12], [-1.16, 3.18, 15.23], [3.39, 0.0, 15.23], [1.03, 3.89, 15.34], [4.42, 3.89, 17.06], [2.23, 3.18, 17.17], [0.0, 0.0, 17.17], [2.32, 0.89, 17.29], [1.16, 4.07, 19.0], [3.39, 0.0, 19.12], [-1.16, 3.18, 19.12], [5.58, 0.7, 19.23], [2.19, 0.7, 20.95], [0.0, 0.0, 21.06], [2.23, 3.18, 21.06], [4.55, 4.07, 21.17], [5.7, 0.89, 22.89], [-1.16, 3.18, 23.0], [3.39, 0.0, 23.0], [1.03, 3.89, 23.12], [4.4, 3.89, 24.82], [2.22, 3.18, 24.94], [0.01, 0.0, 24.95], [2.32, 0.89, 25.07], [1.1, 4.13, 26.72], [3.34, 0.06, 26.97], [5.6, 3.16, 26.87], [5.57, 0.69, 27.0], [2.33, 0.66, 28.9], [-2.07, 6.28, 28.51], [2.23, 3.05, 28.58], [4.51, 4.02, 28.91], [0.42, 2.08, 48.6], [4.93, 3.67, 48.8], [-0.73, 5.27, 46.87], [6.08, 0.49, 46.77], [0.41, 2.08, 44.79], [4.92, 3.67, 44.84], [3.8, 2.08, 42.85], [1.53, 3.67, 42.85], [0.41, 2.08, 40.87], [4.92, 3.67, 40.87], [-0.74, 5.27, 38.9], [6.08, 0.49, 38.9], [0.41, 2.08, 36.92], [4.92, 3.67, 36.92], [-0.75, 5.26, 34.95], [1.53, 3.67, 34.9], [0.4, 2.05, 32.93], [4.91, 3.66, 32.96], [-0.78, 5.33, 31.06], [1.44, 3.74, 30.93], [2.65, 5.26, 48.6], [2.7, 0.49, 48.8], [3.81, 2.08, 46.87], [1.54, 3.67, 46.77], [2.64, 5.26, 44.79], [2.69, 0.49, 44.84], [-0.74, 5.27, 42.85], [6.08, 0.49, 42.85], [2.64, 5.27, 40.87], [2.69, 0.49, 40.87], [3.8, 2.08, 38.9], [1.53, 3.67, 38.9], [2.64, 5.27, 36.92], [2.69, 0.49, 36.92], [3.81, 2.08, 34.95], [6.08, 0.49, 34.95], [2.68, 5.29, 32.93], [2.7, 0.49, 33.0], [3.93, 1.95, 31.04], [6.09, 0.49, 31.01]], "largest_force_eV_per_A": 0.029}, "run_times": ["structure search with the learned potential PET-MAD and D3 (88 atoms): 141 s on 16 vCPUs (Intel Xeon).", "r²SCAN+rVV10 potentials and edges of a bulk crystal in our DFT code, 2 runs (2 to 8 atoms): 4 to 5 s each on 16 vCPUs (AMD EPYC).", "HSE06 band edges of a bulk crystal in our DFT code, 2 runs (2 to 8 atoms): 5 to 9 s each on 16 vCPUs (AMD EPYC, Intel Xeon).", "r²SCAN+rVV10 relaxation of a slab in our DFT code, 3 runs (40 to 88 atoms): 22 to 424 s each on 16 vCPUs (AMD EPYC, Intel Xeon).", "r²SCAN+rVV10 single point of a slab in our DFT code, 3 runs (40 to 88 atoms): 56 to 151 s each on 16 vCPUs (AMD EPYC, Intel Xeon)."]}